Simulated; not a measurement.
{"film": "amorphous In–Ga–Zn oxide (In:Ga:Zn = 1:3:2)", "defect": "an added H₂ molecule", "series": "H₂ molecules in amorphous In–Ga–Zn oxide (In:Ga:Zn = 1:3:2), from site to site", "method": "Plane-wave PAW DFT in our DFT code, at the one k-point (¼, ¼, ¼) and at the film's own fixed lattice. r²SCAN found the structures, with the middle of a smooth cutoff at 330 eV in the searches and then at 540 eV. HSE06, DD-PBE0 and HISS are single points at those structures, at 510 eV. DD-PBE0 has 1/ε∞ = 0.294 of exact exchange, by the film's calculated ε∞, and HISS is a double range-separated hybrid. An even number of electrons was relaxed without spin, and then tested for a lower magnetic state in r²SCAN, but in the hybrids only at saddles with a narrow gap. \"HSE06, relaxed\" is no single point, but has each structure converged again in HSE06. At each charge DFT relaxed starting structures about the site, and for a full shell that stayed there a learned potential proposed more. The lowest form at the site was taken, which needn't be the lowest in the cell. Where hops were searched, it then settled, step by step, into any lower minimum that it reaches with its electrons kept, either over less than 0.2 eV or, if that minimum is no hop away, by a way no higher than its lowest hop. Values are for the settled form unless they say otherwise. Only intact H₂ was searched, and a split pair may lie lower. Its turning is treated as a harmonic vibration, which is crude in a wide void. A hop moves an O or H by over 1.5 Å to another site, or changes what an H is bonded to. It keeps any trapped electrons at every minimum and saddle on its way, and in r²SCAN has a barrier back of at least 0.15 eV. Its barrier is r²SCAN's highest saddle over the start, with no zero-point energy or correction for images. Where it has several, those within 0.1 eV of that one were tested too, and some lower ones, as where its prefactor is large. Its rate adds the waiting time over any of them that lengthens the wait by a quarter or more in some method. An untested one may still be the slowest. A rate is along that one way, and counts no time in any minimum but the start. A hop's end may fall further. A single hop may be undone, so these aren't the activation energies of diffusion. Climbing-image nudged elastic bands (NEBs) ran towards the likeliest neighbouring minima. A saddle was sought at each hump, and any that converged was relaxed down both sides, until saddles, or NEBs with no hump, joined the two ends, or a few rounds had run. The lowest hops found are given, with each sort of end in turn. Rates are from harmonic transition-state theory with quantum modes and no thermal expansion, times Skodje and Truhlar's tunnelling factor for a parabolic barrier. A prefactor is one saddle's rate divided by exp(−barrier/kT), so it includes the zero-point energy, which the barrier leaves out. Every method's rate has r²SCAN's prefactor, in which any other mode within 15 cm⁻¹ of zero counts as 15. The modes are the whole cell's, at the lower cutoff. Structures and charges are r²SCAN's. In, Ga and Zn count as bonded to O within 2.65, 2.35 and 2.5 Å, and to H within 2.45, 2.2 and 2.25. A bond to O is broken or made if it passes that by 0.15 Å on both sides. Coordinates are in Å from the O, the vacant site, the H or the middle of two H.", "film's_making": "The film is modelled by 8 cubic, periodic and stoichiometric cells of 168 atoms, with no surface and no hydrogen of their own. A learned potential cooled each from a melt, at 10 K/ps from 1,900 to 700 K, at no pressure. r²SCAN relaxed the cells to zero pressure, though a cube keeps a shear stress of about 1 GPa, and aged them: it put a vacancy (neutral, and +2) or a proton at each O, or a hydride beside each metal atom, relaxed, undid that and relaxed again, and kept any form that was over 0.04 eV lower with no O–O or metal–metal bond. A wider search can still find lower ones. A sputtered or ALD film isn't made so, and its structure may differ.", "known_errors": "At 34 sites r²SCAN's search was repeated with twice the effort and another seed. Of their 50 lowest barriers, 37 stayed within 0.05 eV. The rest moved by a median of 24%, and three several-fold, mostly as the defect began in another form. At the full cutoff and with opposite finite differences, 12 hops' r²SCAN prefactors moved by 0.08 of a decade (root mean square; 20%), but the harmonic approximation itself wasn't tested. Converged again in cells eight times as large, in r²SCAN at the lower cutoff, 61 barriers moved by 0.10 eV (root mean square; 12% of their mean), and most where the defect rearranges the film widely. Nine more had saddles whose filled level lay over r²SCAN's conduction edge or within 0.3 eV of it, and at least four of those ionised. Even with their electrons kept at the defect, the nine fell by 25% on average (17% in HSE06 at those structures), and two by over 75%. At the same structures, 31 r²SCAN barriers differed in VASP by 0.05 eV (root mean square; 6%). Against the RPA at the same structures, 36 barriers of defects with H were on average 12% lower in r²SCAN, and 7 to 8% in HSE06 and DD-PBE0, while HISS's scattered by 12%. For 24 of bare vacancies, the root mean square difference was 5% in HSE06 and DD-PBE0, 10% in r²SCAN and 14% in HISS.", "lab_check": "We found no measured barrier or rate that is known to be this defect's, so these values are unchecked. Models of films' anneals and transistors' drift that were built on like calculations have missed their tests against measurements.", "cell": {"atoms": "In12 Ga36 Zn24 O96", "side_Å": 12.81, "film's_density_g/cm³": 5.48}, "site": "cell 2, site 167, an O that was chosen beside its cell's widest void", "charges": [{"charge": "0", "start": {"hydrogen_is": "H₂", "hydrogen": [{"nearest_O_Å": 2.531, "other_H_Å": 0.747, "Bader_charge_e": -0.03}, {"nearest_O_Å": 2.307, "other_H_Å": 0.747, "Bader_charge_e": 0.01}]}, "search": "33 relaxations at neighbouring places, 27 NEBs and 31 saddles", "hops": [{"hop": "from H₂ to one H on metal and a hydroxyl", "saddles_on_the_way": 1, "H_moves_Å": [1.31, 1.29], "film's_change": {"furthest_move": "Zn by 0.85 Å", "move_over_0.5_Å": "1 Zn, 1 Ga and 1 O", "bonds_broken": "1 In–O, 1 Ga–O and 2 Zn–O", "bonds_made": "1 Ga–O and 2 Zn–O"}, "saddle": {"its_unstable_mode_moves_most": "H", "hydrogen": [{"nearest_O_Å": 2.27, "its_metals": "Ga at 2.00 Å (4 O)", "other_H_Å": 0.993, "Bader_charge_e": -0.43}, {"nearest_O_Å": 1.295, "next_O_Å": 2.56, "between_those_O_Å": 2.73, "nearest_O's_metals": "Zn at 1.96 Å (4 O), Ga at 2.01 Å (5 O), In at 2.30 Å (5 O)", "other_H_Å": 0.993, "Bader_charge_e": 0.39}], "atoms_within_3.5_Å_of_the_moving_H_xyz": "H 0.00 0.00 0.00; H -0.09 0.93 -0.33; O -0.07 -1.10 0.68; Ga -2.01 -0.65 0.93; O -1.49 0.90 1.87; Ga -0.67 2.34 0.97; O -2.40 -0.65 -0.91; In 1.68 -0.46 2.02; O 2.68 0.29 0.36; Zn 0.20 -2.98 0.21; O 1.22 2.23 1.61; Ga 2.52 2.12 0.18; Ga -2.72 0.99 -1.63", "imaginary_wavenumber_cm⁻¹": 1014}, "end": {"hydrogen_is": "one H on metal and a hydroxyl", "hydrogen": [{"nearest_O_Å": 2.683, "its_metals": "Ga at 1.62 Å (3 O), Zn at 2.06 Å (4 O)", "other_H_Å": 2.22, "Bader_charge_e": -0.47}, {"nearest_O_Å": 0.971, "next_O_Å": 2.54, "between_those_O_Å": 2.84, "nearest_O's_metals": "Zn at 1.97 Å (4 O), Ga at 2.19 Å (5 O), In at 2.40 Å (6 O)", "other_H_Å": 2.22, "Bader_charge_e": 0.58}]}, "end_over_the_start_eV": {"r²SCAN": -0.02, "HSE06": -0.04, "DD-PBE0": -0.02, "HISS": 0.08, "HSE06, relaxed": -0.04}, "barrier_eV": {"r²SCAN": 0.82, "HSE06": 0.9, "DD-PBE0": 0.96, "HISS": 1.15, "HSE06, relaxed": 0.9}, "barrier's_range_across_methods": {"eV": 0.33, "percent_of_their_mean": 35}, "zero-point_change_eV": -0.07, "rates": {"100 °C": {"prefactor_THz": 73.0, "log10_of_the_rate_per_second": {"r²SCAN": 2.8, "HSE06": 1.7, "DD-PBE0": 0.9, "HISS": -1.7, "HSE06, relaxed": 1.7}, "range_in_decades": 4.4, "H's_rate_over_D's": 3.5}, "250 °C": {"prefactor_THz": 23.0, "log10_of_the_rate_per_second": {"r²SCAN": 5.4, "HSE06": 4.7, "DD-PBE0": 4.1, "HISS": 2.3, "HSE06, relaxed": 4.7}, "range_in_decades": 3.2, "H's_rate_over_D's": 2.7}, "400 °C": {"prefactor_THz": 12.0, "log10_of_the_rate_per_second": {"r²SCAN": 6.9, "HSE06": 6.3, "DD-PBE0": 5.9, "HISS": 4.5, "HSE06, relaxed": 6.3}, "range_in_decades": 2.5, "H's_rate_over_D's": 2.3}}}, {"hop": "from H₂ to one H on metal and a hydroxyl", "saddles_on_the_way": 1, "H_moves_Å": [2.19, 3.02], "film's_change": {"furthest_move": "O by 0.80 Å", "move_over_0.5_Å": "3 O, 1 Ga and 1 Zn", "bonds_broken": "1 In–O, 1 Ga–O and 2 Zn–O", "bonds_made": "1 In–O, 1 Ga–O and 1 Zn–O"}, "saddle": {"its_unstable_mode_moves_most": "H", "hydrogen": [{"nearest_O_Å": 2.287, "its_metals": "Ga at 1.85 Å (4 O)", "other_H_Å": 0.882, "Bader_charge_e": -0.33}, {"nearest_O_Å": 1.408, "next_O_Å": 2.55, "between_those_O_Å": 3.29, "nearest_O's_metals": "Ga at 1.93 Å (4 O), Zn at 1.98 Å (4 O), In at 2.44 Å (6 O)", "its_metals": "Ga at 2.00 Å (4 O)", "other_H_Å": 0.882, "Bader_charge_e": 0.3}], "atoms_within_3.5_Å_of_the_moving_H_xyz": "H 0.00 0.00 0.00; H -0.57 -0.19 -0.65; O 1.00 0.31 0.94; Ga -1.79 0.86 0.27; Ga 2.21 0.36 -0.56; O -2.06 -0.87 1.22; O 1.38 1.32 -1.83; O -1.20 2.37 -0.60; O 2.32 -1.48 -0.45; In 1.34 -2.08 1.32; O -0.28 -3.05 0.23; Zn 0.62 2.89 -1.06; Zn -1.24 -0.13 2.89; O -1.79 1.73 1.98; Ga -2.01 -2.46 0.18; Zn 0.04 0.91 -3.14; Zn 1.88 0.83 2.63; O -3.32 0.52 -0.83", "imaginary_wavenumber_cm⁻¹": 646}, "end": {"hydrogen_is": "one H on metal and a hydroxyl", "hydrogen": [{"nearest_O_Å": 2.511, "its_metals": "Ga at 1.57 Å (3 O)", "other_H_Å": 1.62, "Bader_charge_e": -0.42}, {"nearest_O_Å": 0.97, "next_O_Å": 2.7, "between_those_O_Å": 2.75, "nearest_O's_metals": "Zn at 1.97 Å (4 O), Ga at 2.00 Å (5 O)", "other_H_Å": 1.62, "Bader_charge_e": 0.54}]}, "end_over_the_start_eV": {"r²SCAN": 0.09, "HSE06": 0.01, "DD-PBE0": 0.0, "HISS": 0.02, "HSE06, relaxed": 0.02}, "barrier_eV": {"r²SCAN": 0.84, "HSE06": 0.89, "DD-PBE0": 0.93, "HISS": 1.04, "HSE06, relaxed": 0.9}, "barrier's_range_across_methods": {"eV": 0.2, "percent_of_their_mean": 22}, "zero-point_change_eV": 0.01, "rates": {"100 °C": {"prefactor_THz": 0.61, "log10_of_the_rate_per_second": {"r²SCAN": 0.4, "HSE06": -0.3, "DD-PBE0": -0.7, "HISS": -2.3, "HSE06, relaxed": -0.4}, "range_in_decades": 2.8, "H's_rate_over_D's": 1.7}, "250 °C": {"prefactor_THz": 0.43, "log10_of_the_rate_per_second": {"r²SCAN": 3.5, "HSE06": 3.0, "DD-PBE0": 2.7, "HISS": 1.6, "HSE06, relaxed": 3.0}, "range_in_decades": 2.0, "H's_rate_over_D's": 1.7}, "400 °C": {"prefactor_THz": 0.33, "log10_of_the_rate_per_second": {"r²SCAN": 5.2, "HSE06": 4.8, "DD-PBE0": 4.6, "HISS": 3.7, "HSE06, relaxed": 4.8}, "range_in_decades": 1.5, "H's_rate_over_D's": 1.7}}}, {"hop": "H₂ moves to another place", "saddles_on_the_way": 1, "H_moves_Å": [5.0, 4.27], "film's_change": {"furthest_move": "O by 0.52 Å", "move_over_0.5_Å": "1 O"}, "saddle": {"its_unstable_mode_moves_most": "H", "hydrogen": [{"nearest_O_Å": 1.945, "other_H_Å": 0.739, "Bader_charge_e": 0.0}, {"nearest_O_Å": 1.949, "other_H_Å": 0.739, "Bader_charge_e": -0.03}], "atoms_within_3.5_Å_of_the_moving_H_xyz": "H 0.00 0.00 0.00; H -0.35 -0.65 -0.09; O 1.87 0.35 0.42; O 0.12 1.09 -1.98; Ga 1.27 -0.59 1.96; O -2.10 -0.96 -0.88; Zn -2.09 -0.68 1.34; O -0.45 -1.25 2.26; Ga -1.46 0.11 -2.20; In 1.96 -0.01 -1.83; Ga 1.89 2.18 0.34; O 1.15 -2.70 0.61; O 0.34 2.81 1.23; O -2.21 1.13 1.89; O 1.95 -2.02 -1.98", "imaginary_wavenumber_cm⁻¹": 338}, "end": {"hydrogen_is": "H₂", "hydrogen": [{"nearest_O_Å": 2.096, "its_metals": "In at 2.39 Å (5 O)", "other_H_Å": 0.744, "Bader_charge_e": 0.0}, {"nearest_O_Å": 1.92, "other_H_Å": 0.744, "Bader_charge_e": -0.03}]}, "end_over_the_start_eV": {"r²SCAN": 0.89, "HSE06": 0.91, "DD-PBE0": 0.9, "HISS": 0.91, "HSE06, relaxed": 0.9}, "barrier_eV": {"r²SCAN": 1.27, "HSE06": 1.28, "DD-PBE0": 1.29, "HISS": 1.33, "HSE06, relaxed": 1.28}, "barrier's_range_across_methods": {"eV": 0.06, "percent_of_their_mean": 5}, "zero-point_change_eV": 0.04, "rates": {"100 °C": {"prefactor_THz": 1.7, "log10_of_the_rate_per_second": {"r²SCAN": -4.9, "HSE06": -5.1, "DD-PBE0": -5.2, "HISS": -5.8, "HSE06, relaxed": -5.1}, "range_in_decades": 0.8, "H's_rate_over_D's": 1.0}, "250 °C": {"prefactor_THz": 2.3, "log10_of_the_rate_per_second": {"r²SCAN": 0.1, "HSE06": 0.0, "DD-PBE0": -0.1, "HISS": -0.5, "HSE06, relaxed": 0.0}, "range_in_decades": 0.6, "H's_rate_over_D's": 1.1}, "400 °C": {"prefactor_THz": 2.6, "log10_of_the_rate_per_second": {"r²SCAN": 2.9, "HSE06": 2.8, "DD-PBE0": 2.7, "HISS": 2.4, "HSE06, relaxed": 2.8}, "range_in_decades": 0.5, "H's_rate_over_D's": 1.2}}}]}], "note_on_the_runs": "A run of rough relaxations has up to four, with the time of all and the steps of the longest.", "run_times": ["rough r²SCAN relaxations of a search, in our DFT code, 9 runs (170 atoms): 142 to 612 s each on 8 vCPUs (AMD EPYC).", "rough r²SCAN bands, with their saddles and descents, in our DFT code, 27 runs (170 atoms): 547 to 2,535 s each on 8 vCPUs (AMD EPYC).", "r²SCAN saddle search and single point, in our DFT code, 3 runs (170 atoms): 218 to 306 s each on 8 vCPUs (AMD EPYC).", "single points in HSE06, DD-PBE0, HISS, with the search for lower states, in our DFT code, 5 runs (170 atoms): 36 to 97 s each on one H200.", "HSE06 saddle search and single point, in our DFT code, 3 runs (170 atoms): 26 to 29 s each on one H200.", "r²SCAN relaxation and single point, in our DFT code, 3 runs (170 atoms): 167 to 223 s each on 8 vCPUs (AMD EPYC).", "single points in HSE06, DD-PBE0, HISS, with the search for lower states, in our DFT code (170 atoms): 43 s on one H100.", "HSE06 relaxation and single point, in our DFT code, 3 runs (170 atoms): 20 to 28 s each on one H200.", "the whole cell's rough r²SCAN force constants, by finite differences, in our DFT code, 4 runs (170 atoms): 164 to 194 s each on one H200."]}